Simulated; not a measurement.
{"series": "Reactions of Co(EtCp)2 in the gas: abstraction at C–H", "what_changes": "the other molecule", "about": "These values are gathered from the members' own records, and the series may have further members that aren't given here. A pair of members is compared in the methods that have both. The methods disagree on it if two put it in opposite orders, each by more than any stated margin, and it's otherwise too close to tell if one is within that margin. Signs are counted likewise. A percentage is null where the mean size is within the margin. Agreement between methods doesn't show that they're right.", "quantities": [{"quantity": "the reaction's enthalpy at 298 K, in kJ/mol", "methods_and_checks": ["Single points in def2-TZVPD in PySCF, on ωB97X-D3(BJ) structures (or in a few cases ωB97X-V's) that the learned potential OrbMol-v2 proposed, with harmonic thermal terms. Each is one reaction of free molecules in the gas, which was listed by rule, and the pair may react faster in another way. Against measurements on small molecules, ωB97M-V missed three of our five marks. Its reaction enthalpies are off by 7 kJ/mol on average (8%) in 27 cases with no transition metal, which passed, and by 20 (24%) in 14 with one, which missed. Its 16 rates of abstraction are off threefold on average, which passed. Its 12 other rates are off twentyfold, and their changes between like cases by 106%, which missed. The worst are its only two of transition metals: Ti(NMe2)4 with NH3 is ten million times too slow, for no known reason, and Fe(CO)4 with H2, which changes spin, 20,000 times too fast. Its 20 activation energies are off by 7 kJ/mol (42%), which missed. In that order CCSD(T), which lacks that Ti case, is off by 6%, 16%, elevenfold, eightfold and 21%. Four more cases have no calculated rate. Nearly all the rates are of silanes and germanes, and none is of Mo, W, Ru, Rh or Ir, nor of an exchange between centres, a silylation, an addition to an oxo or a transfer of O."], "members": [{"member": "Co(EtCp)2 + CH3 → Co(cyclo[C(CH2CH2)CHCHCHCH])(EtCp) + CH4 (EtCp is ethylcyclopentadienyl, C7H9) (Co(cyclo[C(CH2CH2)CHCHCHCH])(EtCp) as a triplet)", "note": "Its own record has doubts.", "ωB97M-V": -17.0, "PW6B95-D3(BJ)": -20.3, "PBE0-D3(BJ)": -19.1, "r²SCAN-D4": -19.4}, {"member": "Co(EtCp)2 + CH3 → Co(cyclo[C(CHCH3)CHCHCHCH])(EtCp) + CH4 (EtCp is ethylcyclopentadienyl, C7H9) (Co(cyclo[C(CHCH3)CHCHCHCH])(EtCp) as a triplet)", "ωB97M-V": -76.8, "PW6B95-D3(BJ)": -80.3, "PBE0-D3(BJ)": -85.1, "r²SCAN-D4": -69.9}, {"member": "Co(EtCp)2 + H → Co(cyclo[C(CH2CH2)CHCHCHCH])(EtCp) + H2 (EtCp is ethylcyclopentadienyl, C7H9) (Co(cyclo[C(CH2CH2)CHCHCHCH])(EtCp) as a triplet)", "note": "Its own record has doubts.", "ωB97M-V": -9.4, "PW6B95-D3(BJ)": -12.1, "PBE0-D3(BJ)": -8.0, "r²SCAN-D4": -28.2}, {"member": "Co(EtCp)2 + H → Co(cyclo[C(CHCH3)CHCHCHCH])(EtCp) + H2 (EtCp is ethylcyclopentadienyl, C7H9) (Co(cyclo[C(CHCH3)CHCHCHCH])(EtCp) as a triplet)", "ωB97M-V": -69.2, "PW6B95-D3(BJ)": -72.1, "PBE0-D3(BJ)": -74.0, "r²SCAN-D4": -78.7}, {"member": "Co(EtCp)2 + OH → Co(cyclo[C(CH2CH2)CHCHCHCH])(EtCp) + H2O (EtCp is ethylcyclopentadienyl, C7H9) (Co(cyclo[C(CH2CH2)CHCHCHCH])(EtCp) as a triplet)", "note": "Its own record has doubts.", "ωB97M-V": -67.9, "PW6B95-D3(BJ)": -67.5, "PBE0-D3(BJ)": -70.8, "r²SCAN-D4": -77.8}, {"member": "Co(EtCp)2 + OH → Co(cyclo[C(CHCH3)CHCHCHCH])(EtCp) + H2O (EtCp is ethylcyclopentadienyl, C7H9) (Co(cyclo[C(CHCH3)CHCHCHCH])(EtCp) as a triplet)", "note": "Its own record has doubts.", "ωB97M-V": -127.7, "PW6B95-D3(BJ)": -127.5, "PBE0-D3(BJ)": -136.9, "r²SCAN-D4": -128.3}], "agreement": {"margin": 4.0, "all methods": {"on_each_member's_sign": {"agree": 6, "disagree": 0}, "on_each_pair's_order": {"agree": 11, "disagree": 3, "too_close_to_tell": 1}}, "PW6B95-D3(BJ) against ωB97M-V": {"on_each_member's_sign": {"agree": 6, "disagree": 0}, "on_each_pair's_order": {"agree": 14, "disagree": 0, "too_close_to_tell": 1}, "mean_difference": -1.97, "mean_absolute_difference_as_percent_of_the_mean_size": 3.5, "mean_absolute_difference_in_changes_between_members_as_percent_of_their_mean_size": 3.9}, "PBE0-D3(BJ) against ωB97M-V": {"on_each_member's_sign": {"agree": 6, "disagree": 0}, "on_each_pair's_order": {"agree": 14, "disagree": 0, "too_close_to_tell": 1}, "mean_difference": -4.32, "mean_absolute_difference_as_percent_of_the_mean_size": 7.8, "mean_absolute_difference_in_changes_between_members_as_percent_of_their_mean_size": 9.5}, "r²SCAN-D4 against ωB97M-V": {"on_each_member's_sign": {"agree": 6, "disagree": 0}, "on_each_pair's_order": {"agree": 11, "disagree": 3, "too_close_to_tell": 1}, "mean_difference": -5.72, "mean_absolute_difference_as_percent_of_the_mean_size": 13.1, "mean_absolute_difference_in_changes_between_members_as_percent_of_their_mean_size": 21.2}}}, {"quantity": "the enthalpy of the fastest path's highest saddle over the free reactants at 298 K, in kJ/mol", "methods_and_checks": ["Single points in def2-TZVPD in PySCF, on ωB97X-D3(BJ) structures (or in a few cases ωB97X-V's) that the learned potential OrbMol-v2 proposed, with harmonic thermal terms. Each is one reaction of free molecules in the gas, which was listed by rule, and the pair may react faster in another way. Against measurements on small molecules, ωB97M-V missed three of our five marks. Its reaction enthalpies are off by 7 kJ/mol on average (8%) in 27 cases with no transition metal, which passed, and by 20 (24%) in 14 with one, which missed. Its 16 rates of abstraction are off threefold on average, which passed. Its 12 other rates are off twentyfold, and their changes between like cases by 106%, which missed. The worst are its only two of transition metals: Ti(NMe2)4 with NH3 is ten million times too slow, for no known reason, and Fe(CO)4 with H2, which changes spin, 20,000 times too fast. Its 20 activation energies are off by 7 kJ/mol (42%), which missed. In that order CCSD(T), which lacks that Ti case, is off by 6%, 16%, elevenfold, eightfold and 21%. Four more cases have no calculated rate. Nearly all the rates are of silanes and germanes, and none is of Mo, W, Ru, Rh or Ir, nor of an exchange between centres, a silylation, an addition to an oxo or a transfer of O."], "members": [{"member": "Co(EtCp)2 + CH3 → Co(cyclo[C(CH2CH2)CHCHCHCH])(EtCp) + CH4 (EtCp is ethylcyclopentadienyl, C7H9) (Co(cyclo[C(CH2CH2)CHCHCHCH])(EtCp) as a triplet)", "note": "Its own record has doubts.", "ωB97M-V": 51.7, "PW6B95-D3(BJ)": 42.4, "PBE0-D3(BJ)": 37.5, "r²SCAN-D4": 37.2}, {"member": "Co(EtCp)2 + CH3 → Co(cyclo[C(CHCH3)CHCHCHCH])(EtCp) + CH4 (EtCp is ethylcyclopentadienyl, C7H9) (Co(cyclo[C(CHCH3)CHCHCHCH])(EtCp) as a triplet)", "ωB97M-V": 31.8, "PW6B95-D3(BJ)": 19.7, "PBE0-D3(BJ)": 13.9, "r²SCAN-D4": 10.3}, {"member": "Co(EtCp)2 + H → Co(cyclo[C(CH2CH2)CHCHCHCH])(EtCp) + H2 (EtCp is ethylcyclopentadienyl, C7H9) (Co(cyclo[C(CH2CH2)CHCHCHCH])(EtCp) as a triplet)", "note": "Its own record has doubts.", "ωB97M-V": 39.4, "PW6B95-D3(BJ)": 31.2, "PBE0-D3(BJ)": 27.1, "r²SCAN-D4": 10.1}, {"member": "Co(EtCp)2 + H → Co(cyclo[C(CHCH3)CHCHCHCH])(EtCp) + H2 (EtCp is ethylcyclopentadienyl, C7H9) (Co(cyclo[C(CHCH3)CHCHCHCH])(EtCp) as a triplet)", "ωB97M-V": 14.9, "PW6B95-D3(BJ)": 3.9, "PBE0-D3(BJ)": -1.0, "r²SCAN-D4": -19.9}, {"member": "Co(EtCp)2 + OH → Co(cyclo[C(CH2CH2)CHCHCHCH])(EtCp) + H2O (EtCp is ethylcyclopentadienyl, C7H9) (Co(cyclo[C(CH2CH2)CHCHCHCH])(EtCp) as a triplet)", "note": "Its own record has doubts.", "ωB97M-V": -4.5, "PW6B95-D3(BJ)": -12.4, "PBE0-D3(BJ)": -20.0, "r²SCAN-D4": -32.1}, {"member": "Co(EtCp)2 + OH → Co(cyclo[C(CHCH3)CHCHCHCH])(EtCp) + H2O (EtCp is ethylcyclopentadienyl, C7H9) (Co(cyclo[C(CHCH3)CHCHCHCH])(EtCp) as a triplet)", "note": "Its own record has doubts.", "ωB97M-V": -32.0, "PW6B95-D3(BJ)": -33.1, "PBE0-D3(BJ)": -50.4, "r²SCAN-D4": -68.8}], "agreement": {"margin": 4.0, "all methods": {"on_each_member's_sign": {"agree": 5, "disagree": 1}, "on_each_pair's_order": {"agree": 14, "disagree": 0, "too_close_to_tell": 1}}, "PW6B95-D3(BJ) against ωB97M-V": {"on_each_member's_sign": {"agree": 5, "disagree": 0, "too_close_to_tell": 1}, "on_each_pair's_order": {"agree": 15, "disagree": 0}, "mean_difference": -8.27, "mean_absolute_difference_as_percent_of_the_mean_size": 28.5, "mean_absolute_difference_in_changes_between_members_as_percent_of_their_mean_size": 11.5}, "PBE0-D3(BJ) against ωB97M-V": {"on_each_member's_sign": {"agree": 5, "disagree": 0, "too_close_to_tell": 1}, "on_each_pair's_order": {"agree": 15, "disagree": 0}, "mean_difference": -15.7, "mean_absolute_difference_as_percent_of_the_mean_size": 54.0, "mean_absolute_difference_in_changes_between_members_as_percent_of_their_mean_size": 7.4}, "r²SCAN-D4 against ωB97M-V": {"on_each_member's_sign": {"agree": 5, "disagree": 1}, "on_each_pair's_order": {"agree": 14, "disagree": 0, "too_close_to_tell": 1}, "mean_difference": -27.4, "mean_absolute_difference_as_percent_of_the_mean_size": 94.4, "mean_absolute_difference_in_changes_between_members_as_percent_of_their_mean_size": 27.0}}}]}